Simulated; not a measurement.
{"formula": "CmAg5", "space_group": "F-43m", "property": "orbital make-up of the electronic states", "method": {"name": "r²SCAN, with Löwdin's projections of the states", "program": "our DFT code", "known_error": "In our tests on 61 crystals, our DFT code and VASP agreed within 0.05 eV on a centre and 1 point on a share nine times in ten, but another choice of orbitals often changes a share by 10 to 60% of itself, and typically moves a centre by 0.1 eV, or by 0.3 for an early metal's d and 0.7 for a metal's p."}, "notes": ["Our DFT code projects the states on free atoms' orbitals, made orthogonal by Löwdin's method, and our own script averages over energy, so counts and shares are approximate.", "A shell's centre is the mean energy of the middle 80% of its filled states, over all its element's atoms, and its marks are the means around their 10% and 90% points. Its count includes its share of the bonds, so a formally empty shell has one too.", "Energies are from the Fermi level, and states are counted down to −12 eV, or −17 for Cm 6d. A shell may have gaps between its marks, so its centre is a mean and needn't be a level. Weight in a distant band can pull a mark far out, and the centre too.", "In reality the 5f states of Cm are much changed by spin–orbit coupling and by correlation, which are left out, so their figures are only a rough guide.", "Densities of states are of both spins, and are converged to about 5%, except beside narrow peaks and in dips. Those at the Fermi level are averaged over about 0.1 eV, so beside a steep edge they take in its tail.", "The d shell of Cm is wide enough to take in part of the neighbours' states, so its weight in the filled states and at the Fermi level can be too high.", "The remaining notes are on the crystal's structure and ground state.", "Nearly all the compounds of Cm from which the hull is built are copies of like elements' compounds, so a missing competing phase is likelier than usual.", "r²SCAN can choose the wrong magnetic order in a metal."], "caution": "Some of these results are doubtful; see the notes after them.", "values": {"filled_shells": {"Cm 6d": {"electrons_per_atom": 2.4, "centre_eV": -2.64, "lower_mark_eV": -5.9, "upper_mark_eV": -0.3}, "Cm 5f": {"electrons_per_atom": 7.1, "centre_eV": -4.18, "lower_mark_eV": -4.7, "upper_mark_eV": -3.9}, "Ag 4d": {"electrons_per_atom": 9.8, "centre_eV": -5.04, "lower_mark_eV": -6.3, "upper_mark_eV": -3.8}}, "states_at_the_fermi_level_per_eV_per_atom": 0.53, "mean_states_per_eV_per_atom_in_ranges_from_the_fermi_level": {"−1.5 to 0 eV": 0.31, "−0.3 to 0 eV": 0.38, "0 to 0.3 eV": 0.59, "0 to 1.5 eV": 1.08}, "shares_at_the_fermi_level_percent": {"Cm 6d": 37, "Ag 4d": 9, "Cm 5f": 5, "the rest": 48}, "states_at_the_fermi_level_per_eV_per_atom_of_its_element": {"Cm 6d": 1.18, "Cm 5f": 0.17, "Ag 4d": 0.059}}, "structure": {"cell": {"a": 7.806}, "sites": [["Cm", "4a", 0, 0, 0], ["Ag", "4c", 0.25, 0.25, 0.25], ["Ag", "16e", 0.6244, 0.6244, 0.6244]], "relaxed_in": "r²SCAN", "starting_structure": "a guess, made by putting other elements into another crystal's structure, with its cell estimated from like compounds, by learned potentials and a fit to DFT's volumes"}, "ground_state": {"method": "r²SCAN", "program": "our DFT code", "energy_above_hull_meV_per_atom": 12, "magnetic_order": "ferromagnetic", "kind_of_order_is_decided_in_this_method": false}, "notes_on_the_results": {"notes": ["Within 1.5 eV of the Fermi level the density of states, per eV and atom and averaged over about 0.1 eV, is highest (4.59) at +1.15 eV. It stays above half of that from +1.02 to +1.23 eV. Within 1.5 eV of the Fermi level it is lowest (0.13) at +0.80 eV.", "The rest of the states lies in shells that aren't named, such as most elements' outer s, or in no orbital, as between the atoms. At the Fermi level it is so large that the named shells are a poor description. Most metals' empty p shells aren't projected on, so their neighbours' counts and shares take in part of that weight.", "The remaining notes are on the crystal's structure and ground state.", "The magnetic order is undecided, since the lowest states are too close to rank with confidence."]}, "run_times": {"this_property": ["Our DFT code, r²SCAN single point with density of states, 2 runs (6 atoms, 15×15×15 k-mesh for the density of states, spin-polarised): 52 s (8×8×8 k-mesh) and 53 s (12×12×12 k-mesh) on 16 vCPUs (Intel Xeon)."]}}